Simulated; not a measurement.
{"formula": "Ba5Zr2N6", "space_group": "P-1", "property": "band gap", "method": {"name": "HSE06, without phonons or spin–orbit coupling, but for the values that name the coupling", "program": "dft", "known_error": "In our tests on 150 semiconductors to which it gave 1 to 4 eV, HSE06 missed the measured gap by 0.3 eV on average, and was up to about 1 eV too narrow in ionic ones."}, "notes": ["Coordinates of k are in the reciprocal axes of the conventional cell."], "caution": "The crystal's structure or ground state is in some doubt; see the notes after the results.", "structure": {"cell": {"a": 6.677, "b": 9.926, "c": 9.94, "alpha": 105.79, "beta": 102.45, "gamma": 108.5}, "sites": [["Ba", "2i", 0.0261, 0.2087, 0.037], ["Ba", "2i", 0.1273, 0.3493, 0.44], ["Ba", "2i", 0.1795, 0.9319, 0.396], ["Ba", "2i", 0.189, 0.4921, 0.865], ["Ba", "2i", 0.4374, 0.0918, 0.8717], ["Zr", "2i", 0.4233, 0.6483, 0.3075], ["Zr", "2i", 0.4614, 0.7398, 0.7032], ["N", "2i", 0.2279, 0.6679, 0.1338], ["N", "2i", 0.2547, 0.0602, 0.1939], ["N", "2i", 0.2385, 0.758, 0.8128], ["N", "2i", 0.2625, 0.1837, 0.6458], ["N", "2i", 0.2736, 0.677, 0.477], ["N", "2i", 0.4464, 0.433, 0.2593]], "relaxed_in": "r²SCAN", "starting_structure": "a guess, made by putting other elements into another crystal's structure, and relaxing or resizing it with learned potentials"}, "values": {"band_gap_eV": 2.39, "gap_type": "indirect", "valence_top_at": "zone-boundary point k = (0.5, 0, −0.5)", "conduction_bottom_at": "Γ", "least_direct_gap_eV": 2.45, "least_direct_gap_at": "Γ", "band_gap_with_spin_orbit_eV": 2.38}, "ground_state": {"method": "r²SCAN", "program": "dft", "energy_above_hull_meV_per_atom": 8, "band_gap_eV": 1.9, "magnetic_order": "none"}, "notes_on_the_results": {"notes": ["The gap with spin–orbit coupling is HSE06's, less the 0.01 eV that the coupling takes from the gap in r²SCAN on this structure.", "The remaining notes are on the crystal's structure and ground state.", "Learned potentials relaxed some other structures of this formula and put them higher, and DFT didn't calculate them, so one may still be lower."]}, "run_times": {"this_property": ["HSE06 single point with band energies (26 atoms, 24 k-points, bands at 7 k-points): 44 s on 32 vCPUs (AMD EPYC).", "r²SCAN+SOC single point with band energies (26 atoms, 24 k-points, with a search for the band edges over many further k-points): 38 s on 16 vCPUs (AMD EPYC).", "Together these used 34 vCPU-minutes.", "Of these, the runs added for a study of the band edges with spin–orbit coupling (methods run: r²SCAN+SOC) used 10 vCPU-minutes.", "A calculation may also rest on runs that weren't added for it."]}}